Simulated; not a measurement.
{"material": "I4/mmm HfH₂(112) on Fm-3m SrPo(100)", "family": "metals on semiconductors and insulators", "design": {"substrate": "SrPo", "film": "HfH2", "fit": 1}, "method": "One abrupt interface between two stoichiometric slabs in vacuum, at 0 K, with the film strained to the substrate. Indices are on the axes of each space group's standard setting. Each crystal was relaxed beforehand in r²SCAN+rVV10 in VASP. The learned potential PET-MAD ranked its faces and endings, and with D3 chose the arrangement, and but for magnetic metals and some other magnets set the film's thinning and inner displacements and each slab's far face, which DFT holds as they are. r²SCAN+rVV10 in our DFT code (PAW, 480 eV, dipole correction) relaxed up to 6 Å on each side of the interface, and the same atoms of each slab alone, for up to three pairs of endings. The values are those of the pair with the highest work of separation less the cost of its two cuts, which is the potential's less what the bare slabs gain in DFT. Band edges are those of the unstrained bulk crystals in HSE06, plus any spin–orbit shift from r²SCAN in VASP, lined up by the atoms' potentials in each slab's middle, and followed to the interface along any field there.", "check_against_measurements": {"summary": "The barriers were compared with published measurements on 249 pairs, whatever face was measured and with a pair's two barriers related by its measured gap, and were 0.45 eV off for electrons and 0.53 for holes (root mean square), with the largest misses on wide gaps. Their differences between two substrates under one metal beat predicting none, though for electrons only narrowly without the gaps of over 5 eV, but those between two metals on one substrate didn't: they were 0.44 eV off against 0.38, though 70% of those measured at 0.2 eV or more had the right sign. The works were compared with those of 62 pairs, mostly from liquid drops on ceramics or glass and then raised by 28% (the median by which the solid metals' calculated surface energies exceed their liquids' measured surface tensions), and were 0.76 J/m² too high on average, most of all on nitrides, SiC and diamond, and their differences were worse than predicting none (1.04 against 0.54 J/m²). The dipole is unchecked. Where two metals' barriers were calculated to differ by 0.65 eV or more, the measured difference was typically a third of that, so a ranking of metals is the calculation's, and may not hold in real contacts. The 25 electron barriers that were calculated at 0.6 eV or less, with 1.5 eV or more for holes, were 0.5 eV too low on average. About a fifth of the library was added after this comparison: most of its magnets, ordered alloys and semimetals, every crystal of over 24 atoms, and those with Pr, Nd or a noble gas. Eleven electron barriers with those metals, seven of them Cr's, were then 0.77 eV off, or 0.43 without Cr on BN, which was 2.2 eV too low. Three more were stopped unfinished.", "properties": {"electron barrier": {"bar": "missed, with an error in a change of substrate of 0.63 eV, against a bar of 0.40 and 1.31 for predicting no change", "least_change_taken_as_resolved": "0.65 eV"}, "hole barrier": {"bar": "missed, with an error in a change of substrate of 0.80 eV, against a bar of 0.40 and 1.71 for predicting no change", "least_change_taken_as_resolved": "0.8 eV"}}, "failed": {"a barrier's change between two metals on one substrate": "an error of 0.44 eV, against a bar of 0.40 and 0.38 for predicting no change", "work of separation": "an error in a change of 1.04 J/m², against a bar of 0.45 and 0.54 for predicting no change"}}, "warnings": ["Nothing tests how far the two crystals would react in time, or whether this interface could be grown. Other faces, endings or oxygen contents can give very different values."], "caution": "Some of these results are doubtful; see the notes after them.", "substrate": {"formula": "SrPo", "space_group": "Fm-3m", "lattice_lengths_A": [6.816, 6.816, 6.816], "face": "(100)", "cells_in_the_ending": 1, "outer_planes_before_relaxing": "SrPo, SrPo at 3.4 Å", "on_the_relaxed_bare_face": "each element's outermost atom lies at a depth of 0.0 Å for Po and 0.2 Å for Sr", "hse06_gap_eV": 1.49, "r2scan_rvv10_gap_without_spin_orbit_coupling_eV": 1.92, "spin_orbit_coupling_included": true, "bare_ionisation_energy_eV": 3.97, "bare_electron_affinity_eV": 2.48}, "film": {"formula": "HfH2", "space_group": "I4/mmm", "lattice_lengths_A": [3.45, 3.45, 4.309], "face": "(112)", "cells_in_the_ending": 1, "outer_planes_before_relaxing": "HfH₂, HfH₂ at 1.6 Å", "on_the_relaxed_bare_face": "each element's outermost atom lies at a depth of 0.0 Å for H and 0.3 Å for Hf", "note": "The lattice lengths are the unstrained crystal's, and the bare levels the strained film's.", "bare_work_function_eV": 3.36}, "fit": "3 cells of HfH₂(112) on 2 of SrPo(100), with [1-10] along [011], in 46.5 Å² and 87 atoms; the film is strained by −1.2% and −1.3% in the plane and +1.8% along its normal", "values": {"electron_barrier_eV": 0.21, "hole_barrier_eV": 1.28, "work_of_separation_J_per_m2": 1.28, "shortest_distance_across_A": 2.62, "interface_dipole_eV": 0.67}, "standard_errors": {}, "definitions": {"electron_barrier_eV": "The substrate's conduction edge less the Fermi level.", "hole_barrier_eV": "The Fermi level less the substrate's valence edge.", "work_of_separation_J_per_m2": "The energy to part the interface into two relaxed slabs, with the film still strained.", "shortest_distance_across_A": "The shortest distance between an atom of the substrate and one of the film.", "interface_dipole_eV": "How far joining raises the film's levels against the substrate's, from where a common vacuum level puts them."}, "search": ["the learned potential PET-MAD, with D3's dispersion, relaxed 32 placings, and has a work of separation of 1.37 J/m² for this one", "SrPo ends, before relaxing and in one cell of its face, in SrPo, SrPo at 3.4 Å", "HfH₂ ends, before relaxing and in one cell of its face, in HfH₂, HfH₂ at 1.6 Å"], "other_endings": [], "bonding": "shortest distance across 2.62 Å (H–Sr, the film's atom first); contacts within 1.17 times their covalent radii and 0.7 Å of both atoms' shortest: H–Sr 8.6 per nm² at 2.62–2.64 Å, Hf–Po 6.5 per nm² at 2.95–3.17 Å", "structure": {"cell_A": [[4.819, 0.0, 0.0], [0.0, 9.639, 0.0], [0.0, 0.0, 43.2]], "symbols": "Sr Po Sr Po Sr Po Sr Po Sr Po Sr Po Sr Po Sr Po Sr Po Sr Po Sr Po Sr Po Hf H H Hf H H Hf H H Hf H H Hf H H Hf H H Hf H H Hf H H Hf H H Hf H H Hf H H Hf H H Hf H H Hf H H Hf H H Hf H H Hf H H Hf H H Hf H H Hf H H Hf H H", "substrate_atoms": 24, "positions_from_the_learned_potential_A": [[2.4, 2.42, 6.88], [4.81, 4.83, 6.75], [4.82, 0.01, 10.17], [2.41, 2.41, 10.19], [2.41, 2.41, 13.57], [4.82, -0.0, 13.57], [0.0, 0.0, 16.97], [2.41, 2.41, 16.97], [2.42, 2.41, 20.22], [0.01, 9.62, 20.48], [0.02, 0.09, 23.92], [2.42, 2.4, 23.46], [2.4, 7.24, 6.88], [4.81, 0.01, 6.75], [4.82, 4.83, 10.17], [2.41, 7.23, 10.19], [2.41, 7.23, 13.57], [4.82, 4.82, 13.57], [-0.0, 4.82, 16.97], [2.41, 7.23, 16.97], [2.42, 7.23, 20.33], [0.01, 4.83, 20.48], [0.01, 4.71, 23.91], [2.42, 7.21, 23.83], [2.43, 3.47, 36.06], [3.64, 5.04, 36.45], [1.22, 5.05, 36.44], [0.02, 4.86, 34.73], [1.19, 3.26, 34.6], [3.67, 3.26, 34.59], [2.42, 3.09, 32.97], [3.67, 4.69, 33.02], [1.18, 4.69, 33.02], [0.01, 4.53, 31.37], [1.24, 2.92, 31.37], [3.61, 2.92, 31.37], [2.42, 2.76, 29.72], [3.68, 4.35, 29.7], [1.17, 4.35, 29.7], [0.02, 4.19, 27.98], [1.25, 2.58, 28.01], [3.6, 2.58, 28.01], [2.43, 2.4, 26.41], [3.64, 4.12, 26.22], [1.22, 4.11, 26.23], [2.43, 6.68, 36.06], [3.64, 8.26, 36.45], [1.22, 8.26, 36.44], [0.02, 8.07, 34.73], [1.19, 6.47, 34.6], [3.67, 6.47, 34.59], [2.42, 6.3, 32.97], [3.67, 7.9, 33.02], [1.18, 7.9, 33.02], [0.01, 7.74, 31.37], [1.24, 6.13, 31.37], [3.61, 6.13, 31.37], [2.42, 5.95, 29.78], [3.64, 7.59, 29.76], [1.21, 7.59, 29.76], [0.01, 7.41, 28.13], [1.21, 5.78, 28.14], [3.63, 5.78, 28.15], [2.43, 5.67, 26.62], [3.67, 7.24, 26.53], [1.18, 7.24, 26.53], [2.43, 0.26, 36.06], [3.64, 1.83, 36.45], [1.22, 1.83, 36.44], [0.02, 1.64, 34.73], [1.19, 0.05, 34.6], [3.67, 0.04, 34.59], [2.42, 9.51, 32.97], [3.67, 1.48, 33.02], [1.18, 1.48, 33.02], [0.01, 1.31, 31.37], [1.24, 9.35, 31.37], [3.61, 9.35, 31.37], [2.42, 9.2, 29.76], [3.68, 1.16, 29.68], [1.17, 1.16, 29.68], [0.02, 1.0, 27.96], [1.22, 9.03, 28.13], [3.63, 9.03, 28.13], [2.43, 8.76, 26.61], [3.63, 0.76, 26.23], [1.22, 0.76, 26.24]], "relaxed_positions_A": [[2.4, 2.42, 6.88], [4.81, 4.83, 6.75], [4.82, 0.01, 10.17], [2.41, 2.41, 10.19], [2.41, 2.41, 13.57], [4.82, 0.0, 13.57], [0.0, 0.0, 16.97], [2.41, 2.41, 16.97], [2.42, 2.41, 20.25], [0.01, 9.62, 20.43], [0.01, 0.14, 23.99], [2.42, 2.4, 23.47], [2.4, 7.24, 6.88], [4.81, 0.01, 6.75], [4.82, 4.83, 10.17], [2.41, 7.23, 10.19], [2.41, 7.23, 13.57], [4.82, 4.82, 13.57], [0.0, 4.82, 16.97], [2.41, 7.23, 16.97], [2.42, 7.23, 20.38], [0.01, 4.83, 20.44], [0.01, 4.66, 23.99], [2.42, 7.22, 23.88], [2.43, 3.54, 36.07], [3.64, 5.11, 36.45], [1.22, 5.11, 36.44], [0.02, 4.92, 34.74], [1.19, 3.33, 34.61], [3.67, 3.33, 34.6], [2.42, 3.16, 32.98], [3.67, 4.76, 33.03], [1.18, 4.76, 33.03], [0.01, 4.59, 31.38], [1.24, 2.99, 31.38], [3.61, 2.99, 31.38], [2.42, 2.78, 29.71], [3.68, 4.36, 29.71], [1.16, 4.36, 29.71], [0.01, 4.16, 27.99], [1.24, 2.56, 28.01], [3.6, 2.56, 28.01], [2.42, 2.4, 26.42], [3.62, 4.09, 26.25], [1.22, 4.09, 26.25], [2.43, 6.75, 36.07], [3.64, 8.32, 36.45], [1.22, 8.33, 36.44], [0.02, 8.14, 34.74], [1.19, 6.54, 34.61], [3.67, 6.54, 34.6], [2.42, 6.37, 32.98], [3.67, 7.97, 33.03], [1.18, 7.97, 33.03], [0.01, 7.81, 31.38], [1.24, 6.2, 31.38], [3.61, 6.2, 31.38], [2.42, 5.96, 29.77], [3.65, 7.6, 29.76], [1.2, 7.6, 29.76], [0.01, 7.39, 28.1], [1.21, 5.76, 28.15], [3.64, 5.76, 28.15], [2.42, 5.65, 26.64], [3.64, 7.23, 26.55], [1.21, 7.23, 26.55], [2.43, 0.32, 36.07], [3.64, 1.9, 36.45], [1.22, 1.9, 36.44], [0.02, 1.71, 34.74], [1.19, 0.12, 34.61], [3.67, 0.11, 34.6], [2.42, 9.58, 32.98], [3.67, 1.55, 33.03], [1.18, 1.55, 33.03], [0.01, 1.38, 31.38], [1.24, 9.41, 31.38], [3.61, 9.41, 31.38], [2.42, 9.22, 29.76], [3.68, 1.18, 29.68], [1.16, 1.18, 29.68], [0.01, 0.98, 27.95], [1.22, 9.02, 28.13], [3.63, 9.02, 28.13], [2.42, 8.76, 26.62], [3.61, 0.76, 26.25], [1.23, 0.76, 26.25]], "largest_force_eV_per_A": 0.023}, "notes_on_the_results": {"known_limit": "Against measurements of liquid metals on crystals with a gap, this method's works of separation did worse than predicting no change. They are those of ideal, clean faces, and can be many times the measured ones, above all on diamond, SiC and nitrides. SrPo's gap here, which adds spin–orbit shifts from r²SCAN in VASP to HSE06's edges at a set of k-points, is probably wider than HSE06's own. "}, "run_times": ["structure search with the learned potential PET-MAD and D3 (87 atoms): 151 s on 16 vCPUs (AMD EPYC).", "r²SCAN+rVV10 potentials and edges of a bulk crystal in our DFT code (2 atoms): 3 s on 16 vCPUs (AMD EPYC).", "HSE06 band edges of a bulk crystal in our DFT code (2 atoms): 10 s on 16 vCPUs (AMD EPYC).", "r²SCAN+rVV10 relaxation of a slab in our DFT code, 2 runs (24 to 87 atoms): 102 to 465 s each on 16 vCPUs (AMD EPYC, Intel Xeon).", "r²SCAN+rVV10 single point of a slab in our DFT code, 2 runs (24 to 87 atoms): 76 to 428 s each on 16 vCPUs (AMD EPYC).", "r²SCAN+rVV10 relaxation of a slab in our DFT code (63 atoms): 95 s on 16 vCPUs (AMD EPYC).", "r²SCAN+rVV10 single point of a slab in our DFT code (63 atoms): 63 s on 16 vCPUs (AMD EPYC)."]}